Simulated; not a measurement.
{"material": "Pm-3m ErMg(100) on P2₁/c La₂Si₂O₇(011)", "family": "metals on semiconductors and insulators", "design": {"substrate": "La2Si2O7", "film": "ErMg", "fit": 1}, "method": "One abrupt interface between two stoichiometric slabs in vacuum, at 0 K, with the film strained to the substrate. Indices are on the axes of each space group's standard setting. Each crystal was relaxed beforehand in r²SCAN+rVV10 in VASP. The learned potential PET-MAD ranked its faces and endings, and with D3 chose the arrangement, and but for magnetic metals and some other magnets set the film's thinning and inner displacements and each slab's far face, which DFT holds as they are. r²SCAN+rVV10 in our DFT code (PAW, 480 eV, dipole correction) relaxed up to 6 Å on each side of the interface, and the same atoms of each slab alone, for up to three pairs of endings. The values are those of the pair with the highest work of separation less the cost of its two cuts, which is the potential's less what the bare slabs gain in DFT. Band edges are those of the unstrained bulk crystals in HSE06, plus any spin–orbit shift from r²SCAN in VASP, lined up by the atoms' potentials in each slab's middle, and followed to the interface along any field there.", "check_against_measurements": {"summary": "The barriers were compared with published measurements on 249 pairs, whatever face was measured and with a pair's two barriers related by its measured gap, and were 0.45 eV off for electrons and 0.53 for holes (root mean square), with the largest misses on wide gaps. Their differences between two substrates under one metal beat predicting none, though for electrons only narrowly without the gaps of over 5 eV, but those between two metals on one substrate didn't: they were 0.44 eV off against 0.38, though 70% of those measured at 0.2 eV or more had the right sign. The works were compared with those of 62 pairs, mostly from liquid drops on ceramics or glass and then raised by 28% (the median by which the solid metals' calculated surface energies exceed their liquids' measured surface tensions), and were 0.76 J/m² too high on average, most of all on nitrides, SiC and diamond, and their differences were worse than predicting none (1.04 against 0.54 J/m²). The dipole is unchecked. Where two metals' barriers were calculated to differ by 0.65 eV or more, the measured difference was typically a third of that, so a ranking of metals is the calculation's, and may not hold in real contacts. The 25 electron barriers that were calculated at 0.6 eV or less, with 1.5 eV or more for holes, were 0.5 eV too low on average. About a fifth of the library was added after this comparison: most of its magnets, ordered alloys and semimetals, every crystal of over 24 atoms, and those with Pr, Nd or a noble gas. Eleven electron barriers with those metals, seven of them Cr's, were then 0.77 eV off, or 0.43 without Cr on BN, which was 2.2 eV too low. Three more were stopped unfinished.", "properties": {"electron barrier": {"bar": "missed, with an error in a change of substrate of 0.63 eV, against a bar of 0.40 and 1.31 for predicting no change", "least_change_taken_as_resolved": "0.65 eV"}, "hole barrier": {"bar": "missed, with an error in a change of substrate of 0.80 eV, against a bar of 0.40 and 1.71 for predicting no change", "least_change_taken_as_resolved": "0.8 eV"}}, "failed": {"a barrier's change between two metals on one substrate": "an error of 0.44 eV, against a bar of 0.40 and 0.38 for predicting no change", "work of separation": "an error in a change of 1.04 J/m², against a bar of 0.45 and 0.54 for predicting no change"}}, "known_limit": "Against measurements of liquid metals on crystals with a gap, this method's works of separation did worse than predicting no change. They are those of ideal, clean faces, and can be many times the measured ones, above all on diamond, SiC and nitrides. Where our DFT code holds a lanthanide's 4f shell in the core, it uses pslibrary's PAW files with an added f projector. That projector was set by agreement with VASP, so a repeat in VASP isn't wholly independent.", "warnings": ["The 4f electrons of Er are held in the core, as for a trivalent atom, by pslibrary's PAW files with an added f projector that was set by agreement with VASP.", "Only those faces of La₂Si₂O₇ that have small cells were tried, so it may have one of lower energy.", "Nothing tests how far the two crystals would react in time, or whether this interface could be grown. Other faces, endings or oxygen contents can give very different values."], "caution": "Some of these results are doubtful; see the notes after them.", "substrate": {"formula": "La2Si2O7", "space_group": "P2_1/c", "lattice_lengths_A": [5.424, 8.746, 14.177], "face": "(011)", "cells_in_the_ending": 1, "outer_planes_before_relaxing": "La, La at 0.4 Å, O₂ at 0.9 Å, O₃ at 1.4 Å (the cut goes through a plane of La₂O, and leaves it partly filled, with La)", "on_the_relaxed_bare_face": "each element's outermost atom lies at a depth of 0.0 Å for La, 0.2 Å for O and 1.2 Å for Si", "hse06_gap_eV": 6.95, "r2scan_rvv10_gap_without_spin_orbit_coupling_eV": 5.57, "spin_orbit_coupling_included": true, "bare_ionisation_energy_eV": 5.21, "bare_electron_affinity_eV": -1.74}, "film": {"formula": "ErMg", "space_group": "Pm-3m", "lattice_lengths_A": [3.749, 3.749, 3.749], "face": "(100)", "cells_in_the_ending": 1, "outer_planes_before_relaxing": "Er, Mg at 1.9 Å", "on_the_relaxed_bare_face": "each element's outermost atom lies at a depth of 0.0 Å for Er and 1.8 Å for Mg", "note": "The lattice lengths are the unstrained crystal's, and the bare levels the strained film's.", "bare_work_function_eV": 3.09}, "fit": "6 cells of ErMg(100) on 1 of La₂Si₂O₇(011), with [011] along [100], in 85.6 Å² and 180 atoms; the film is strained by +2.4% and −0.8% in the plane and −0.8% along its normal", "values": {"electron_barrier_eV": 1.68, "hole_barrier_eV": 5.27, "work_of_separation_J_per_m2": 1.25, "shortest_distance_across_A": 2.19, "interface_dipole_eV": 3.15}, "standard_errors": {"electron_barrier_eV": 0.14, "hole_barrier_eV": 0.14, "interface_dipole_eV": 0.14}, "definitions": {"electron_barrier_eV": "The substrate's conduction edge less the Fermi level.", "hole_barrier_eV": "The Fermi level less the substrate's valence edge.", "work_of_separation_J_per_m2": "The energy to part the interface into two relaxed slabs, with the film still strained.", "shortest_distance_across_A": "The shortest distance between an atom of the substrate and one of the film.", "interface_dipole_eV": "How far joining raises the film's levels against the substrate's, from where a common vacuum level puts them.", "standard_errors": "Rough allowances for tied endings, a field in a slab, charge in r²SCAN's bands or a semimetal's gap on the k-mesh. They aren't statistical, and leave out the method's own error."}, "search": ["the learned potential PET-MAD, with D3's dispersion, relaxed 32 placings of 2 pairs of endings, and has a work of separation of 1.08 J/m² for this one", "La₂Si₂O₇ ends, before relaxing and in one cell of its face, in La, La at 0.4 Å, O₂ at 0.9 Å, O₃ at 1.4 Å (the cut goes through a plane of La₂O, and leaves it partly filled, with La)", "ErMg ends, before relaxing and in one cell of its face, in Er, Mg at 1.9 Å", "the potential has no spin, and was given Y in place of Er"], "other_endings": ["in the same DFT with ErMg ending in Mg, Er at 1.9 Å, which ranks 0.33 J/m² behind: electron barrier 2.65 eV, hole barrier 4.30 eV, dipole +2.66 eV and work of separation 0.93 J/m², with a bare work function of 3.57 eV for ErMg and Mg–O nearest across (its joined cell's furthest atom, of Mg, moved 0.98 Å; less sure, for a field in a slab and states deep in a bare slab's gap)"], "bonding": "shortest distance across 2.19 Å (Er–O, the film's atom first); contacts within 1.17 times their covalent radii and 0.7 Å of both atoms' shortest: Er–O 5.8 per nm² at 2.19–2.34 Å, Er–La 1.2 per nm² at 3.59 Å", "structure": {"cell_A": [[5.424, 0.0, 0.0], [-0.094, 15.782, 0.0], [0.0, 0.0, 50.4]], "symbols": "La La O O O O O La O Si O O Si O Si Si O O O La O O O O La O O O Si Si O Si O O Si O La O O O O O La La La La O O O O O La O Si O O Si O Si Si O O O La O O O O La O O O Si Si O Si O O Si O La O O O O O La La La La O O O O O La O Si O O Si O Si Si O O O La O O O O La O O O Si Si O Si O O Si O La O O O O O La La Mg Er Mg Er Mg Er Mg Er Mg Er Mg Er Mg Er Mg Er Mg Er Mg Er Mg Er Mg Er Mg Er Mg Er Mg Er Mg Er Mg Er Mg Er Mg Er Mg Er Mg Er Mg Er Mg Er Mg Er", "substrate_atoms": 132, "positions_from_the_learned_potential_A": [[4.16, 8.81, 6.98], [4.36, 2.79, 7.19], [2.6, 10.46, 7.2], [-0.06, 10.71, 7.56], [1.25, 2.45, 7.42], [4.0, 0.8, 7.8], [0.51, 7.66, 7.64], [3.93, 12.67, 8.19], [2.92, 4.25, 8.39], [1.4, 10.67, 8.29], [3.04, 7.55, 8.51], [0.16, 4.46, 8.46], [1.49, 3.54, 8.59], [5.3, 14.54, 8.87], [1.48, 7.85, 8.93], [4.06, 15.57, 9.05], [1.75, 12.05, 9.02], [2.79, 14.56, 9.18], [1.4, 9.43, 9.36], [4.2, 5.78, 9.83], [1.45, 2.93, 10.13], [1.0, 6.94, 10.17], [4.53, 12.32, 10.28], [4.27, 0.71, 10.4], [1.28, 13.65, 10.77], [3.96, 10.02, 11.35], [2.75, 4.85, 11.52], [3.74, 7.36, 11.61], [1.52, 3.78, 11.52], [4.14, 11.61, 11.67], [0.16, 4.64, 11.8], [4.21, 0.27, 11.95], [-0.08, 15.01, 12.3], [2.79, 12.22, 12.33], [3.97, 8.76, 12.34], [2.75, 15.26, 12.37], [1.4, 6.82, 12.5], [-0.04, 11.92, 12.66], [1.87, 2.88, 12.81], [4.5, 1.54, 12.9], [5.34, 8.67, 13.24], [2.75, 8.84, 13.45], [4.08, 3.81, 13.64], [1.36, 0.88, 13.8], [4.07, 13.66, 14.07], [1.35, 10.73, 14.23], [2.68, 5.7, 14.42], [0.09, 5.87, 14.63], [0.93, 13.0, 14.96], [3.55, 11.66, 15.06], [0.04, 2.62, 15.2], [4.02, 7.72, 15.37], [2.58, 15.06, 15.49], [1.45, 5.78, 15.52], [2.63, 2.32, 15.54], [-0.01, 15.32, 15.57], [1.21, 14.27, 15.92], [5.3, 9.88, 16.03], [1.28, 2.92, 16.22], [3.94, 10.74, 16.32], [1.74, 7.15, 16.32], [2.71, 9.69, 16.43], [1.45, 4.51, 16.53], [4.11, 0.99, 17.01], [1.22, 13.83, 17.48], [0.89, 2.11, 17.55], [4.54, 7.59, 17.6], [4.11, 11.64, 17.67], [1.32, 8.71, 18.14], [3.98, 5.18, 18.62], [2.71, 0.0, 18.72], [3.69, 2.54, 18.82], [1.39, 14.73, 18.83], [4.15, 6.77, 18.93], [0.03, 15.59, 19.12], [4.12, 11.21, 19.23], [5.34, 10.16, 19.58], [2.79, 7.38, 19.61], [3.97, 3.91, 19.62], [2.75, 10.42, 19.65], [1.4, 1.97, 19.78], [5.38, 7.08, 19.94], [1.78, 13.81, 20.09], [4.4, 12.47, 20.18], [5.34, 3.82, 20.52], [2.75, 3.99, 20.73], [3.98, 14.75, 20.92], [1.26, 11.81, 21.08], [4.07, 8.82, 21.35], [1.35, 5.88, 21.51], [2.68, 0.85, 21.7], [0.09, 1.02, 21.91], [0.93, 8.15, 22.24], [3.55, 6.81, 22.34], [-0.05, 13.55, 22.48], [4.02, 2.88, 22.65], [2.58, 10.21, 22.77], [1.45, 0.96, 22.75], [2.49, 13.28, 22.92], [0.0, 10.45, 22.93], [1.23, 9.4, 23.23], [5.27, 5.05, 23.36], [1.14, 13.93, 23.52], [3.92, 5.92, 23.61], [1.67, 2.41, 23.39], [2.72, 4.83, 23.62], [1.36, 15.53, 23.8], [4.02, 11.92, 24.33], [1.22, 8.92, 24.82], [0.65, 13.35, 24.94], [4.52, 2.53, 25.12], [4.0, 6.73, 25.03], [1.21, 3.88, 25.17], [4.32, 0.19, 26.38], [2.43, 11.04, 25.84], [3.59, 13.37, 26.5], [1.22, 10.01, 26.05], [3.78, 1.78, 26.32], [5.33, 10.93, 26.12], [3.97, 5.97, 26.5], [5.34, 5.17, 26.68], [2.19, 1.89, 26.17], [3.82, 14.7, 27.35], [2.6, 5.16, 26.63], [1.25, 12.8, 27.04], [4.21, 2.19, 27.86], [1.37, 9.3, 27.54], [3.95, 7.12, 27.68], [5.1, 14.49, 28.38], [2.41, 14.97, 28.15], [1.27, 6.98, 27.48], [0.95, 1.06, 27.86], [1.24, 12.45, 43.42], [3.95, 12.45, 41.45], [1.24, 12.46, 39.53], [3.95, 12.46, 37.64], [1.24, 12.46, 35.78], [3.99, 12.44, 33.81], [1.32, 12.3, 31.87], [4.09, 12.65, 30.04], [1.3, 1.93, 43.42], [4.01, 1.93, 41.45], [1.3, 1.93, 39.53], [4.01, 1.93, 37.64], [1.3, 1.93, 35.78], [3.97, 1.98, 33.9], [1.2, 1.8, 31.93], [3.89, 2.13, 30.08], [3.94, 15.09, 43.42], [1.22, 15.08, 41.45], [3.94, 15.09, 39.53], [1.22, 15.09, 37.64], [3.93, 15.09, 35.78], [1.23, 15.03, 33.92], [3.96, 15.2, 32.07], [1.27, 14.88, 30.29], [1.27, 7.19, 43.42], [3.98, 7.19, 41.45], [1.27, 7.2, 39.53], [3.98, 7.2, 37.64], [1.27, 7.2, 35.78], [3.98, 7.23, 33.83], [1.27, 7.28, 31.76], [3.98, 7.09, 29.94], [4.0, 4.56, 43.42], [1.29, 4.56, 41.45], [4.0, 4.56, 39.53], [1.28, 4.56, 37.64], [4.0, 4.56, 35.78], [1.27, 4.58, 33.88], [3.97, 4.63, 32.05], [1.24, 4.47, 30.34], [3.97, 9.82, 43.42], [1.25, 9.82, 41.45], [3.97, 9.83, 39.53], [1.25, 9.83, 37.64], [3.97, 9.83, 35.78], [1.27, 9.8, 33.84], [4.0, 9.84, 31.76], [1.31, 9.87, 29.73]], "relaxed_positions_A": [[4.16, 8.81, 6.98], [4.36, 2.79, 7.19], [2.6, 10.46, 7.2], [-0.06, 10.71, 7.56], [1.25, 2.45, 7.42], [4.0, 0.8, 7.8], [0.51, 7.66, 7.64], [3.93, 12.67, 8.19], [2.92, 4.25, 8.39], [1.4, 10.67, 8.29], [3.04, 7.55, 8.51], [0.16, 4.46, 8.46], [1.49, 3.54, 8.59], [5.3, 14.54, 8.87], [1.48, 7.85, 8.93], [4.06, 15.57, 9.05], [1.75, 12.05, 9.02], [2.79, 14.56, 9.18], [1.4, 9.43, 9.36], [4.2, 5.78, 9.83], [1.45, 2.93, 10.13], [1.0, 6.94, 10.17], [4.53, 12.32, 10.28], [4.27, 0.71, 10.4], [1.28, 13.65, 10.77], [3.96, 10.02, 11.35], [2.75, 4.85, 11.52], [3.74, 7.36, 11.61], [1.52, 3.78, 11.52], [4.14, 11.61, 11.67], [0.16, 4.64, 11.8], [4.21, 0.27, 11.95], [-0.08, 15.01, 12.3], [2.79, 12.22, 12.33], [3.97, 8.76, 12.34], [2.75, 15.26, 12.37], [1.4, 6.82, 12.5], [-0.04, 11.92, 12.66], [1.87, 2.88, 12.81], [4.5, 1.54, 12.9], [5.34, 8.67, 13.24], [2.75, 8.84, 13.45], [4.08, 3.81, 13.64], [1.36, 0.88, 13.8], [4.07, 13.66, 14.07], [1.35, 10.73, 14.23], [2.68, 5.7, 14.42], [0.09, 5.87, 14.63], [0.93, 13.0, 14.96], [3.55, 11.66, 15.06], [0.04, 2.62, 15.2], [4.02, 7.72, 15.37], [2.58, 15.06, 15.49], [1.45, 5.78, 15.52], [2.63, 2.32, 15.54], [-0.01, 15.32, 15.57], [1.21, 14.27, 15.92], [5.3, 9.88, 16.03], [1.28, 2.92, 16.22], [3.94, 10.74, 16.32], [1.74, 7.15, 16.32], [2.71, 9.69, 16.43], [1.45, 4.51, 16.53], [4.11, 0.99, 17.01], [1.22, 13.83, 17.48], [0.89, 2.11, 17.55], [4.54, 7.59, 17.6], [4.11, 11.64, 17.67], [1.32, 8.71, 18.14], [3.98, 5.18, 18.62], [2.71, 0.0, 18.72], [3.69, 2.54, 18.82], [1.39, 14.73, 18.83], [4.15, 6.77, 18.93], [0.03, 15.59, 19.12], [4.12, 11.21, 19.23], [5.34, 10.16, 19.58], [2.79, 7.38, 19.61], [3.97, 3.91, 19.62], [2.75, 10.42, 19.65], [1.4, 1.97, 19.78], [5.38, 7.08, 19.94], [1.78, 13.81, 20.09], [4.4, 12.47, 20.18], [5.34, 3.82, 20.52], [2.75, 3.99, 20.73], [3.98, 14.75, 20.92], [1.26, 11.81, 21.08], [4.07, 8.82, 21.35], [1.35, 5.88, 21.51], [2.68, 0.85, 21.7], [0.09, 1.02, 21.91], [0.93, 8.15, 22.24], [3.55, 6.81, 22.34], [-0.05, 13.55, 22.48], [4.02, 2.88, 22.65], [2.58, 10.21, 22.77], [1.45, 0.95, 22.77], [2.48, 13.26, 22.9], [0.01, 10.45, 22.88], [1.23, 9.4, 23.23], [5.26, 5.03, 23.36], [1.14, 13.91, 23.54], [3.9, 5.91, 23.62], [1.67, 2.39, 23.44], [2.69, 4.83, 23.61], [1.37, 15.51, 23.81], [4.02, 11.9, 24.3], [1.21, 8.9, 24.81], [0.6, 13.31, 24.92], [4.37, 2.63, 25.09], [3.96, 6.74, 25.03], [1.21, 3.86, 25.21], [4.26, 0.32, 26.41], [2.47, 10.98, 25.84], [3.32, 13.58, 26.02], [1.23, 9.99, 26.05], [3.75, 1.93, 26.4], [5.35, 10.92, 26.11], [3.98, 6.0, 26.51], [5.38, 5.24, 26.63], [2.14, 1.97, 26.47], [3.73, 14.68, 27.09], [2.63, 5.17, 26.65], [1.3, 12.75, 26.98], [4.42, 2.42, 27.81], [1.39, 9.29, 27.54], [3.98, 7.14, 27.7], [4.98, 14.21, 28.03], [2.43, 14.89, 28.09], [1.3, 6.97, 27.53], [0.82, 0.83, 27.98], [1.51, 12.67, 43.21], [4.22, 12.67, 41.25], [1.51, 12.67, 39.32], [4.22, 12.67, 37.44], [1.5, 12.67, 35.58], [4.3, 12.67, 33.63], [1.65, 12.44, 31.78], [4.52, 12.97, 29.95], [1.57, 2.15, 43.21], [4.28, 2.15, 41.25], [1.57, 2.15, 39.32], [4.28, 2.15, 37.44], [1.57, 2.15, 35.58], [4.19, 2.19, 33.74], [1.41, 2.05, 31.86], [4.01, 2.51, 29.96], [4.21, 15.3, 43.21], [1.49, 15.3, 41.25], [4.2, 15.3, 39.32], [1.49, 15.3, 37.44], [4.2, 15.3, 35.58], [1.66, 15.2, 33.74], [4.58, 15.5, 31.87], [2.03, 15.1, 30.35], [1.54, 7.41, 43.21], [4.25, 7.41, 41.25], [1.54, 7.41, 39.32], [4.25, 7.41, 37.44], [1.54, 7.41, 35.58], [4.19, 7.46, 33.7], [1.41, 7.49, 31.73], [4.08, 7.22, 29.91], [4.27, 4.78, 43.21], [1.55, 4.78, 41.25], [4.27, 4.78, 39.32], [1.55, 4.78, 37.44], [4.26, 4.78, 35.58], [1.47, 4.82, 33.71], [4.13, 4.84, 32.01], [1.36, 4.74, 30.34], [4.24, 10.04, 43.21], [1.52, 10.04, 41.25], [4.23, 10.04, 39.32], [1.52, 10.04, 37.44], [4.23, 10.04, 35.58], [1.51, 10.01, 33.7], [4.21, 10.06, 31.66], [1.46, 9.99, 29.66]], "largest_force_eV_per_A": 0.052}, "notes_on_the_results": {"warnings": ["The slab of La₂Si₂O₇ carries a field, by which its levels are put 0.91 eV lower at the interface than in its middle. The values are less sure for that.", "Alone, the slab of La₂Si₂O₇ has states deep in its gap, as a face that isn't fully reconstructed does. Its bare levels, the dipole and the work may therefore be far from a real surface's, and so may the line-up where the crystals hardly bond."]}, "run_times": ["structure search with the learned potential PET-MAD and D3 (180 atoms): 654 s on 16 vCPUs (AMD EPYC).", "r²SCAN+rVV10 potentials and edges of a bulk crystal in our DFT code (44 atoms): 11 s on 16 vCPUs (AMD EPYC).", "HSE06 band edges of a bulk crystal in our DFT code (44 atoms): 19 s on 60 vCPUs (AMD EPYC).", "r²SCAN+rVV10 relaxation of a slab in our DFT code, 5 runs (180 atoms): 12,827 to 31,960 s each on 16 vCPUs (Intel Xeon).", "r²SCAN+rVV10 single point of a slab in our DFT code, 2 runs (180 atoms): 7,513 to 10,297 s each on 16 vCPUs (Intel Xeon).", "r²SCAN+rVV10 relaxation of a slab in our DFT code, 3 runs (48 to 132 atoms): 133 to 471 s each on 16 vCPUs (AMD EPYC, Intel Xeon).", "r²SCAN+rVV10 single point of a slab in our DFT code, 3 runs (48 to 132 atoms): 85 to 143 s each on 16 vCPUs (AMD EPYC, Intel Xeon)."]}